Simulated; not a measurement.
{"subject": "Diffusion of S along the coherent interface of Cu(111) with two sheets of h-BN", "series": ["Solutes and the host's own atoms diffusing along the coherent interface of Cu(111) with two sheets of h-BN, in which the moving element changes", "Diffusion of S along interfaces of Cu (fcc), in which the liner or cap changes"], "method": "Plane-wave PAW r²SCAN+rVV10, at a cutoff of 510 eV, with no spin–orbit coupling, zero-point energy, tunnelling or entropy. The periodic cell has 132 sites and one defect, 8.7 Å from its images. Its size is fixed, as are the atoms at its second interface, 15.4 Å away through the Cu and 6.4 Å on the other side. The sheets were kept from sliding as a whole. The perfect crystal's cell has 108 sites, and meshes that are about as dense. A learned potential proposed the defect's forms and the hops between them, some of several atoms at once, from 4.5 Å into the Cu, where heights are negative, to 1.0 Å beyond the interface. The guest wasn't tried on the sites of the BN or inside that, where it may lie lower. An optimiser of ours then relaxed on r²SCAN+rVV10's forces the forms that might be lowest, and the forms and saddles of the lowest routes, aiming at 0.03 eV/Å, on 6 k-points and with a Gaussian smearing of 0.25 eV. Those runs had no spin. Hops in which atoms pass from site to site in a ring round the cell were left out. Each relaxed hop was traced from end to end, in steps that move no atom by more than about 1 Å, so a short one may have no points but its ends and its top. No frequencies were calculated. Each energy is a single point on 37 k-points, with a search for lower electronic states, extrapolated from a smearing of 0.15 eV. There the program solves a few k-points and interpolates to the rest, and the search's trials take a coarser mesh. The other methods are such single points on r²SCAN+rVV10's deciding structures, on 37 k-points, scaled to their own volume of Cu: rev-vdW-DF2 (480 eV, lengths × 1.0138) and RPBE+D4 (480 eV, lengths × 0.998). Lengths, charges and moments are r²SCAN+rVV10's. A route is a chain of hops that carries S on without end, at least partly along the named direction, and its migration barrier is its highest point over that defect's lowest form. A guest and its vacancy or extra atom travel together, within about half the cell's width, so routes on which they part are left out. Each activation energy counts from the lowest state in its own cell, so where the interface binds the mover it can have a higher one than the crystal and still carry more. An activation energy adds the cost of forming that defect from the lowest state of S in the same cell, with the host's atoms taken from or given to the perfect crystal.", "known_errors": "In random cases without a gap, a second search, twice as hard and on another potential, changed the easiest direction's value by 0.03 eV on average (2% of the mean value), and by over 0.1 eV in 4 of 32, and the other direction's by 0.02 eV on average (1% of the mean value), and by over 0.1 eV in 3 of 32. In tests, mostly of metals' grain boundaries, a new search in a cell of about twice the area changed the easiest direction's value by 0.15 eV on average (8% of the mean value), and by over 0.1 eV in 7 of 12, and the other direction's by 0.13 eV on average (6% of the mean value), and by over 0.1 eV in 3 of 11. One ordered boundary or interface at 0 K isn't a real one, which is more disordered and has many routes.", "lab_check": "This sort missed its lab check, of activation energies along wires' interfaces. Differences between liners or caps were off by 0.39 eV, or 128% of their measured size. Real liners and caps are often amorphous, and ours are crystals.", "clean_interface": {"method": "r²SCAN+rVV10", "surface_cells_of_wire_and_partner": [1, 1], "angle_between_their_shortest_lattice_vectors_deg": 0.0, "wire_strain_percent": 0, "partner_principal_strains_percent": [0.7, 0.7], "wire_thickness_A": 15.4, "partner_thickness_A": 6.4, "wire_atoms_in_a_full_layer": 12, "wire_atoms_added_at_the_interface": 0, "wires_outer_layers": [{"atoms": 12, "spacing_from_the_partners_first_layer_A": 3.12}], "pairs_across_the_interface": {"Cu-B": {"shortest_A": 3.44}, "Cu-N": {"shortest_A": 3.13}}, "work_of_separation_J_m2": 0.53, "work_of_parting_one_layer_within_the_wire_J_m2": 3.28, "found_by": "learned potentials' searches over translations and the number of the wire's atoms, with the lowest forms relaxed in r²SCAN+rVV10. The orientation and termination were chosen, and the interface was kept sharp."}, "in_the_perfect_crystal": [{"defect": "S on a site", "searched": {"PET-MAD": {"starts": 5, "forms": 1}, "r²SCAN+rVV10": {"forms": 1}}, "forms": [{"form": "A", "S": {"neighbours_A": {"Cu": [2.54, 2.54, 2.55, 2.55, 2.55, 2.55, 2.55, 2.55, 2.55, 2.55, 2.55, 2.55]}, "next_atom_beyond_those_A": 3.58, "Voronoi_volume_A3": 11.7, "from_the_nearest_Cu_site_A": 0.0, "Bader_charge_e": -0.74}, "over_the_lowest_form_eV": {"r²SCAN+rVV10": 0.0}}], "lowest_form_over_the_lowest_state_of_S_here_eV": {"r²SCAN+rVV10": 0.0, "rev-vdW-DF2": 0.0, "RPBE+D4": 0.0}}, {"defect": "S in place of Cu, with one Cu vacancy", "searched": {"PET-MAD": {"starts": 20, "forms": 5, "paths": 9}, "r²SCAN+rVV10": {"forms": 1, "paths": 2}}, "forms": [{"form": "A", "S": {"neighbours_A": {"Cu": [2.4, 2.4, 2.41, 2.41, 2.54, 2.56, 2.68, 2.68, 2.69, 2.69, 2.78]}, "next_atom_beyond_those_A": 3.39, "Voronoi_volume_A3": 12.8, "from_the_nearest_Cu_site_A": 0.26, "Bader_charge_e": -0.73}, "emptiest_Cu_site_before_it_was_emptied": {"neighbours_A": {"Cu": [2.52, 2.52, 2.52, 2.52, 2.52, 2.52, 2.52, 2.52, 2.52, 2.52, 2.52, 2.52]}, "next_atom_beyond_those_A": 3.56, "Voronoi_volume_A3": 11.3}, "nearest_atom_to_that_site_now_A": 2.25, "S_to_that_A": 2.25, "over_the_lowest_form_eV": {"r²SCAN+rVV10": 0.0}}], "lowest_form_over_the_lowest_state_of_S_here_eV": {"r²SCAN+rVV10": 0.83, "rev-vdW-DF2": 0.75, "RPBE+D4": 1.32}, "main_hops": [{"hop": 1, "between_forms": ["A", "A"], "atoms_that_move_A": [["S", 1.99]], "S_at_the_top": {"neighbours_A": {"Cu": [2.25, 2.25, 2.28, 2.28]}, "next_atom_beyond_those_A": 2.72, "Voronoi_volume_A3": 14.2, "Bader_charge_e": -0.7}, "top_over_its_two_ends_eV": {"r²SCAN+rVV10": [0.22, 0.22]}, "top_over_the_lowest_form_eV": {"r²SCAN+rVV10": 0.22}}, {"hop": 2, "between_forms": ["A", "A"], "atoms_that_move_A": [["Cu", 2.49]], "Cu_at_the_top": {"neighbours_A": {"S": [2.25], "Cu": [2.33, 2.35, 2.35, 2.73, 2.73, 2.73, 2.75]}, "next_atom_beyond_those_A": 3.27, "Voronoi_volume_A3": 14.3, "Bader_charge_e": 0.2}, "top_over_its_two_ends_eV": {"r²SCAN+rVV10": [0.77, 0.77]}, "top_over_the_lowest_form_eV": {"r²SCAN+rVV10": 0.77}}], "lowest_route_in_any_direction": {"hops_in_a_repeat": 4, "repeat_A": 2.52, "highest_hop": 2, "migration_barrier_eV": {"r²SCAN+rVV10": 0.77, "rev-vdW-DF2": 0.69, "RPBE+D4": 0.75}}}, {"defect": "S as an interstitial, or on a site beside an interstitial Cu atom", "not_calculated": "The learned potential put this defect's forms, and any routes that it found, over 1 eV above another's."}], "at_the_interface": [{"defect": "S on a site", "searched": {"PET-MAD": {"starts": 10, "forms": 2}, "r²SCAN+rVV10": {"forms": 1}}, "forms": [{"form": "A", "S": {"height_A": -1.44, "neighbours_A": {"Cu": [2.53, 2.53, 2.53, 2.53, 2.53, 2.53, 2.6, 2.6, 2.61]}, "next_atom_beyond_those_A": 3.12, "Voronoi_volume_A3": 14.4, "from_the_nearest_Cu_site_A": 0.12, "Bader_charge_e": -0.79}, "over_the_lowest_form_eV": {"r²SCAN+rVV10": 0.0}}], "lowest_form_over_the_lowest_state_of_S_here_eV": {"r²SCAN+rVV10": 0.0, "rev-vdW-DF2": 0.0, "RPBE+D4": 0.0}}, {"defect": "S in place of Cu, with one Cu vacancy", "searched": {"PET-MAD": {"starts": 58, "forms": 26, "paths": 67}, "r²SCAN+rVV10": {"forms": 5, "paths": 5, "further_tops_looked_at": 3}}, "forms": [{"form": "A", "S": {"height_A": -1.49, "neighbours_A": {"Cu": [2.43, 2.46, 2.5, 2.51, 2.52, 2.54, 2.59, 2.62]}, "next_atom_beyond_those_A": 3.14, "Voronoi_volume_A3": 15.3, "from_the_nearest_Cu_site_A": 0.12, "Bader_charge_e": -0.79}, "emptiest_Cu_site_before_it_was_emptied": {"height_A": -1.56, "neighbours_A": {"Cu": [2.5, 2.5, 2.5, 2.52, 2.52, 2.52, 2.52, 2.52, 2.52]}, "next_atom_beyond_those_A": 3.13, "Voronoi_volume_A3": 13.8}, "nearest_atom_to_that_site_now_A": 2.42, "S_to_that_A": 2.59, "over_the_lowest_form_eV": {"r²SCAN+rVV10": 0.0}}, {"form": "B", "S": {"height_A": -1.48, "neighbours_A": {"Cu": [2.42, 2.44, 2.5, 2.51, 2.53, 2.55, 2.6, 2.63]}, "next_atom_beyond_those_A": 3.14, "Voronoi_volume_A3": 15.3, "from_the_nearest_Cu_site_A": 0.14, "Bader_charge_e": -0.79}, "emptiest_Cu_site_before_it_was_emptied": {"height_A": -1.56, "neighbours_A": {"Cu": [2.5, 2.5, 2.5, 2.52, 2.52, 2.52, 2.52, 2.52, 2.52]}, "next_atom_beyond_those_A": 3.13, "Voronoi_volume_A3": 13.8}, "nearest_atom_to_that_site_now_A": 2.42, "S_to_that_A": 2.61, "over_the_lowest_form_eV": {"r²SCAN+rVV10": 0.0}}, {"form": "C", "S": {"height_A": -1.48, "neighbours_A": {"Cu": [2.43, 2.46, 2.51, 2.51, 2.53, 2.54, 2.58, 2.62]}, "next_atom_beyond_those_A": 3.14, "Voronoi_volume_A3": 15.3, "from_the_nearest_Cu_site_A": 0.12, "Bader_charge_e": -0.79}, "emptiest_Cu_site_before_it_was_emptied": {"height_A": -1.56, "neighbours_A": {"Cu": [2.5, 2.5, 2.5, 2.52, 2.52, 2.52, 2.52, 2.52, 2.52]}, "next_atom_beyond_those_A": 3.13, "Voronoi_volume_A3": 13.8}, "nearest_atom_to_that_site_now_A": 2.42, "S_to_that_A": 2.6, "over_the_lowest_form_eV": {"r²SCAN+rVV10": 0.0}}], "lowest_form_over_the_lowest_state_of_S_here_eV": {"r²SCAN+rVV10": 0.56, "rev-vdW-DF2": 0.5, "RPBE+D4": 0.8}, "main_hops": [{"hop": 1, "between_forms": ["C", "C"], "atoms_that_move_A": [["S", 2.67]], "S_at_the_top": {"height_A": -1.48, "neighbours_A": {"Cu": [2.2, 2.26, 2.28]}, "next_atom_beyond_those_A": 2.77, "Voronoi_volume_A3": 17.7, "Bader_charge_e": -0.73}, "top_over_its_two_ends_eV": {"r²SCAN+rVV10": [0.41, 0.41]}, "top_over_the_lowest_form_eV": {"r²SCAN+rVV10": 0.41}}, {"hop": 2, "between_forms": ["B", "one that isn't listed"], "atoms_that_move_A": [["Cu", 2.35]], "Cu_at_the_top": {"height_A": -2.41, "neighbours_A": {"S": [2.29], "Cu": [2.36, 2.37, 2.39, 2.67, 2.73, 2.76, 2.77]}, "next_atom_beyond_those_A": 3.22, "Voronoi_volume_A3": 15.4, "Bader_charge_e": 0.17}, "top_over_the_lowest_form_eV": {"r²SCAN+rVV10": 0.49}}, {"hop": 3, "between_forms": ["C", "one that isn't listed"], "atoms_that_move_A": [["Cu", 2.34]], "Cu_at_the_top": {"height_A": -2.41, "neighbours_A": {"S": [2.29], "Cu": [2.36, 2.37, 2.39, 2.67, 2.73, 2.76, 2.77]}, "next_atom_beyond_those_A": 3.22, "Voronoi_volume_A3": 15.4, "Bader_charge_e": 0.17}, "top_over_the_lowest_form_eV": {"r²SCAN+rVV10": 0.5}}, {"hop": 4, "between_forms": ["C", "A"], "atoms_that_move_A": [["Cu", 2.45]], "Cu_at_the_top": {"height_A": -1.63, "neighbours_A": {"S": [2.23], "Cu": [2.35, 2.46, 2.57, 2.57]}, "next_atom_beyond_those_A": 3.07, "Voronoi_volume_A3": 17.7, "Bader_charge_e": 0.2}, "top_over_its_two_ends_eV": {"r²SCAN+rVV10": [0.55, 0.55]}, "top_over_the_lowest_form_eV": {"r²SCAN+rVV10": 0.55}}], "lowest_route_along_[-101]": {"hops_in_a_repeat": 5, "repeat_A": {"[-101]": 1.26, "[1-21]": 2.18}, "highest_hop": 4, "migration_barrier_eV": {"r²SCAN+rVV10": 0.55, "rev-vdW-DF2": 0.48, "RPBE+D4": 0.63}}, "lowest_route_along_[1-21]": {"hops_in_a_repeat": 5, "repeat_A": {"[-101]": 1.26, "[1-21]": 2.18}, "highest_hop": 4, "migration_barrier_eV": {"r²SCAN+rVV10": 0.55, "rev-vdW-DF2": 0.48, "RPBE+D4": 0.63}}}, {"defect": "S as an interstitial, or on a site beside an interstitial Cu atom", "searched": {"PET-MAD": {"starts": 108, "forms": 28, "paths": 1135}, "r²SCAN+rVV10": {"forms": 9, "paths": 1, "further_tops_looked_at": 5}}, "forms": [{"form": "A", "S": {"height_A": -0.49, "neighbours_A": {"Cu": [2.11, 2.12, 2.12]}, "next_atom_beyond_those_A": 2.79, "Voronoi_volume_A3": 14.4, "from_the_nearest_Cu_site_A": 1.78, "Bader_charge_e": -0.64}, "over_the_lowest_form_eV": {"r²SCAN+rVV10": 0.0}}, {"form": "B", "S": {"height_A": -0.43, "neighbours_A": {"Cu": [2.12, 2.12, 2.12], "B": [2.31]}, "next_atom_beyond_those_A": 2.8, "Voronoi_volume_A3": 14.3, "from_the_nearest_Cu_site_A": 1.83, "Bader_charge_e": -0.66}, "over_the_lowest_form_eV": {"r²SCAN+rVV10": 0.06}}], "lowest_form_over_the_lowest_state_of_S_here_eV": {"r²SCAN+rVV10": 1.04, "rev-vdW-DF2": 0.83, "RPBE+D4": 1.37}, "main_hops": [{"hop": 1, "between_forms": ["B", "A"], "atoms_that_move_A": [["S", 1.44]], "S_at_the_top": {"height_A": -0.46, "neighbours_A": {"Cu": [2.09, 2.09, 2.2], "B": [2.37]}, "next_atom_beyond_those_A": 2.75, "Voronoi_volume_A3": 14.2, "Bader_charge_e": -0.66}, "top_over_its_two_ends_eV": {"r²SCAN+rVV10": [0.02, 0.07]}, "top_over_the_lowest_form_eV": {"r²SCAN+rVV10": 0.07}}], "lowest_route_along_[-101]": {"hops_in_a_repeat": 2, "repeat_A": {"[-101]": 1.26, "[1-21]": 2.18}, "highest_hop": 1, "migration_barrier_eV": {"r²SCAN+rVV10": 0.07, "rev-vdW-DF2": 0.08, "RPBE+D4": 0.04}}, "lowest_route_along_[1-21]": {"hops_in_a_repeat": 2, "repeat_A": {"[-101]": 1.26, "[1-21]": 2.18}, "highest_hop": 1, "migration_barrier_eV": {"r²SCAN+rVV10": 0.07, "rev-vdW-DF2": 0.08, "RPBE+D4": 0.04}}}], "result": {"in the perfect crystal": {"carried_in_r²SCAN+rVV10_by": "S in place of Cu, with one Cu vacancy", "activation_energy_eV": {"r²SCAN+rVV10": 1.59, "rev-vdW-DF2": 1.44, "RPBE+D4": 2.07}}, "along [-101]": {"carried_in_r²SCAN+rVV10_by": "S in place of Cu, with one Cu vacancy", "activation_energy_eV": {"r²SCAN+rVV10": 1.11, "rev-vdW-DF2": 0.9, "RPBE+D4": 1.41}}, "along [1-21]": {"carried_in_r²SCAN+rVV10_by": "S in place of Cu, with one Cu vacancy", "activation_energy_eV": {"r²SCAN+rVV10": 1.11, "rev-vdW-DF2": 0.9, "RPBE+D4": 1.41}}, "segregation_energy_eV_negative_if_bound": {"r²SCAN+rVV10": -1.53, "rev-vdW-DF2": -1.27, "RPBE+D4": -1.48}, "easiest_top_over_the_lowest_state_in_the_perfect_crystal_eV": {"r²SCAN+rVV10": -0.42, "rev-vdW-DF2": -0.37, "RPBE+D4": -0.07}, "easiest_direction_less_the_perfect_crystal_eV": {"r²SCAN+rVV10": -0.48, "rev-vdW-DF2": -0.53, "RPBE+D4": -0.65}, "agreement": "The methods agree on the sign. In r²SCAN+rVV10, rev-vdW-DF2 and RPBE+D4 the activation energy is lower along the interface. They span 0.17 eV, or 26% of the largest.", "with_the_segregation_energy_counted": {"about": "That difference plus the segregation energy is the change in the activation energy of the flux of S, while it's dilute and in equilibrium with the perfect crystal. A strongly bound one soon fills its sites, and then gains less.", "easiest_direction_less_the_perfect_crystal_eV": {"r²SCAN+rVV10": -2.01, "rev-vdW-DF2": -1.81, "RPBE+D4": -2.13}, "agreement": "The methods agree on the sign. In r²SCAN+rVV10, rev-vdW-DF2 and RPBE+D4 that flux has a lower activation energy along the interface. They span 0.32 eV, or 15% of the largest."}, "log10_rates": {"about": "The common logarithm of (kT/h) exp(−E/kT), per second, with that activation energy as E. The prefactor is assumed, and entropies and correlation are left out, so it may be off by a few powers of ten.", "at_100_C": {"easiest direction": {"r²SCAN+rVV10": -2.1, "rev-vdW-DF2": 0.7, "RPBE+D4": -6.2, "spread": 6.9}, "perfect crystal": {"r²SCAN+rVV10": -8.6, "rev-vdW-DF2": -6.6, "RPBE+D4": -15.1, "spread": 8.5}}, "at_400_C": {"easiest direction": {"r²SCAN+rVV10": 4.8, "rev-vdW-DF2": 6.4, "RPBE+D4": 2.6, "spread": 3.8}, "perfect crystal": {"r²SCAN+rVV10": 1.2, "rev-vdW-DF2": 2.4, "RPBE+D4": -2.4, "spread": 4.8}}}}, "structures": {"of": "S in place of Cu, with one Cu vacancy, at the interface, relaxed in r²SCAN+rVV10", "cell_A": [[7.5523, 4.3603, 0.0], [-7.5523, 4.3603, 0.0], [-1.2587, 0.7267, 21.7757]], "interface_at_z_A": 10.89, "symbols": "B N B N B N B N B N B N B N B N B N B N B N B N Cu Cu Cu Cu Cu Cu Cu Cu Cu Cu Cu Cu B N B N B N B N B N B N B N B N B N B N B N B N Cu Cu Cu Cu Cu Cu Cu Cu Cu Cu Cu Cu Cu Cu Cu Cu Cu Cu Cu Cu Cu Cu Cu Cu Cu Cu Cu Cu Cu Cu Cu Cu Cu Cu Cu Cu Cu Cu Cu Cu Cu Cu Cu Cu Cu Cu Cu Cu Cu Cu Cu Cu Cu Cu Cu Cu Cu Cu Cu Cu Cu Cu Cu Cu Cu Cu Cu Cu Cu Cu S", "lowest_form_A": [[-5.01, 4.34, 15.72], [-2.49, 2.89, 15.72], [-6.27, 6.52, 15.72], [-3.75, 5.07, 15.72], [-1.23, 2.16, 15.72], [1.28, 0.71, 15.72], [-2.49, 4.34, 15.72], [0.03, 2.89, 15.72], [-3.75, 6.52, 15.72], [-1.23, 5.07, 15.72], [0.03, 4.34, 15.72], [2.54, 2.89, 15.72], [-1.23, 6.52, 15.72], [1.28, 5.07, 15.72], [-2.49, 8.7, 15.72], [0.03, 7.25, 15.72], [2.54, 4.34, 15.72], [5.06, 2.89, 15.72], [1.28, 6.52, 15.72], [3.8, 5.07, 15.72], [0.03, 8.7, 15.72], [2.54, 7.25, 15.72], [3.8, 6.52, 15.72], [6.32, 5.07, 15.72], [-2.49, 2.89, 18.84], [-3.75, 5.07, 18.84], [1.28, 0.71, 18.84], [0.03, 2.89, 18.84], [-1.23, 5.07, 18.84], [2.54, 2.89, 18.84], [1.28, 5.07, 18.84], [0.03, 7.25, 18.84], [5.06, 2.89, 18.84], [3.8, 5.07, 18.84], [2.54, 7.25, 18.84], [6.32, 5.07, 18.84], [-2.49, 2.89, 12.44], [-5.01, 4.34, 12.54], [-3.75, 5.07, 12.48], [-6.27, 6.52, 12.45], [1.29, 0.71, 12.48], [-1.23, 2.16, 12.43], [0.03, 2.89, 12.42], [-2.49, 4.34, 12.45], [-1.23, 5.07, 12.43], [-3.75, 6.52, 12.45], [2.54, 2.89, 12.44], [0.03, 4.34, 12.42], [1.29, 5.07, 12.43], [-1.23, 6.52, 12.44], [0.03, 7.25, 12.44], [-2.49, 8.7, 12.43], [5.06, 2.89, 12.43], [2.54, 4.34, 12.43], [3.8, 5.07, 12.43], [1.29, 6.52, 12.46], [2.54, 7.25, 12.49], [0.03, 8.7, 12.44], [6.32, 5.07, 12.42], [3.8, 6.52, 12.45], [-5.01, 4.34, 20.87], [-2.49, 2.89, 1.15], [-5.01, 4.35, 3.2], [-3.74, 3.62, 5.24], [-2.48, 2.89, 7.29], [-6.27, 6.52, 20.87], [-3.75, 5.08, 1.14], [-6.27, 6.53, 3.21], [-5.01, 5.8, 5.26], [-3.75, 5.08, 7.28], [-1.23, 2.17, 20.87], [1.28, 0.72, 1.15], [-1.23, 2.17, 3.22], [0.03, 1.44, 5.29], [1.3, 0.74, 7.36], [-1.26, 2.17, 9.32], [-2.49, 4.34, 20.87], [0.02, 2.9, 1.15], [-2.49, 4.35, 3.2], [-1.22, 3.62, 5.26], [0.06, 2.88, 7.36], [-2.5, 4.35, 9.35], [-3.75, 6.53, 20.87], [-1.23, 5.08, 1.14], [-3.76, 6.53, 3.2], [-2.49, 5.8, 5.25], [-1.25, 5.07, 7.31], [-3.79, 6.52, 9.32], [0.03, 4.34, 20.87], [2.54, 2.9, 1.15], [0.02, 4.35, 3.2], [1.28, 3.63, 5.27], [2.53, 2.91, 7.31], [-0.0, 4.37, 9.33], [-1.23, 6.53, 20.87], [1.28, 5.08, 1.15], [-1.24, 6.53, 3.2], [0.02, 5.81, 5.26], [1.27, 5.09, 7.32], [-1.26, 6.54, 9.33], [-2.49, 8.71, 20.87], [0.02, 7.26, 1.15], [-2.5, 8.71, 3.2], [-1.25, 7.99, 5.26], [0.01, 7.26, 7.29], [-2.51, 8.71, 9.35], [2.54, 4.34, 20.87], [5.06, 2.89, 1.15], [2.54, 4.35, 3.21], [3.8, 3.63, 5.26], [5.03, 2.89, 7.31], [2.53, 4.36, 9.3], [1.28, 6.52, 20.87], [3.8, 5.07, 1.14], [1.28, 6.53, 3.2], [2.54, 5.81, 5.26], [3.8, 5.09, 7.3], [1.24, 6.51, 9.36], [0.03, 8.71, 20.87], [2.54, 7.25, 1.14], [0.02, 8.71, 3.21], [1.28, 7.99, 5.26], [2.54, 7.27, 7.28], [0.01, 8.71, 9.36], [3.8, 6.52, 20.87], [6.32, 5.08, 1.15], [3.8, 6.53, 3.2], [5.07, 5.8, 5.26], [6.34, 5.07, 7.33], [3.78, 6.53, 9.36], [-5.03, 4.25, 9.4]], "top_of_the_easiest_route_A": [[-5.01, 4.34, 15.72], [-2.49, 2.89, 15.72], [-6.27, 6.52, 15.72], [-3.75, 5.07, 15.72], [-1.23, 2.16, 15.72], [1.28, 0.71, 15.72], [-2.49, 4.34, 15.72], [0.03, 2.89, 15.72], [-3.75, 6.52, 15.72], [-1.23, 5.07, 15.72], [0.03, 4.34, 15.72], [2.54, 2.89, 15.72], [-1.23, 6.52, 15.72], [1.28, 5.07, 15.72], [-2.49, 8.7, 15.72], [0.03, 7.25, 15.72], [2.54, 4.34, 15.72], [5.06, 2.89, 15.72], [1.28, 6.52, 15.72], [3.8, 5.07, 15.72], [0.03, 8.7, 15.72], [2.54, 7.25, 15.72], [3.8, 6.52, 15.72], [6.32, 5.07, 15.72], [-2.49, 2.89, 18.84], [-3.75, 5.07, 18.84], [1.28, 0.71, 18.84], [0.03, 2.89, 18.84], [-1.23, 5.07, 18.84], [2.54, 2.89, 18.84], [1.28, 5.07, 18.84], [0.03, 7.25, 18.84], [5.06, 2.89, 18.84], [3.8, 5.07, 18.84], [2.54, 7.25, 18.84], [6.32, 5.07, 18.84], [-2.49, 2.89, 12.46], [-5.01, 4.34, 12.61], [-3.75, 5.07, 12.53], [-6.26, 6.52, 12.48], [1.29, 0.71, 12.53], [-1.23, 2.16, 12.44], [0.03, 2.89, 12.44], [-2.49, 4.34, 12.47], [-1.23, 5.07, 12.44], [-3.75, 6.52, 12.48], [2.54, 2.89, 12.47], [0.03, 4.34, 12.44], [1.29, 5.07, 12.45], [-1.23, 6.52, 12.45], [0.03, 7.25, 12.47], [-2.49, 8.7, 12.44], [5.06, 2.89, 12.44], [2.54, 4.34, 12.46], [3.8, 5.07, 12.45], [1.29, 6.52, 12.49], [2.54, 7.25, 12.54], [0.03, 8.7, 12.47], [6.32, 5.07, 12.44], [3.8, 6.52, 12.49], [-5.01, 4.35, 20.87], [-2.5, 2.9, 1.14], [-5.01, 4.36, 3.19], [-3.75, 3.64, 5.26], [-2.48, 2.91, 7.29], [-6.27, 6.53, 20.87], [-3.75, 5.08, 1.14], [-6.27, 6.54, 3.19], [-5.01, 5.82, 5.22], [-3.76, 5.13, 7.28], [-5.02, 6.19, 9.26], [-1.23, 2.17, 20.87], [1.28, 0.72, 1.14], [-1.24, 2.19, 3.2], [0.02, 1.46, 5.26], [1.28, 0.76, 7.28], [-1.23, 2.17, 9.32], [-2.49, 4.35, 20.87], [0.02, 2.9, 1.14], [-2.5, 4.36, 3.2], [-1.22, 3.64, 5.26], [0.07, 2.88, 7.35], [-2.55, 4.36, 9.34], [-3.75, 6.53, 20.87], [-1.24, 5.09, 1.14], [-3.75, 6.54, 3.19], [-2.49, 5.82, 5.26], [-1.25, 5.08, 7.32], [0.03, 4.35, 20.87], [2.54, 2.9, 1.14], [0.02, 4.37, 3.19], [1.27, 3.65, 5.23], [2.54, 2.96, 7.2], [-0.01, 4.34, 9.33], [-1.23, 6.53, 20.87], [1.28, 5.08, 1.14], [-1.24, 6.55, 3.2], [0.01, 5.82, 5.25], [1.26, 5.11, 7.29], [-1.25, 6.53, 9.31], [-2.49, 8.71, 20.87], [0.02, 7.26, 1.14], [-2.49, 8.73, 3.19], [-1.25, 8.0, 5.26], [-0.0, 7.27, 7.29], [-2.47, 8.7, 9.32], [2.54, 4.35, 20.87], [5.06, 2.9, 1.14], [2.54, 4.37, 3.19], [3.81, 3.65, 5.23], [5.01, 2.89, 7.34], [2.54, 4.29, 9.25], [1.28, 6.53, 20.87], [3.8, 5.08, 1.14], [1.28, 6.54, 3.2], [2.54, 5.83, 5.26], [3.81, 5.11, 7.29], [1.24, 6.45, 9.36], [0.03, 8.71, 20.87], [2.54, 7.26, 1.14], [0.02, 8.72, 3.2], [1.28, 8.0, 5.26], [2.54, 7.31, 7.32], [0.07, 8.72, 9.33], [3.8, 6.53, 20.87], [6.32, 5.09, 1.14], [3.8, 6.54, 3.2], [5.07, 5.82, 5.25], [6.33, 5.08, 7.32], [3.83, 6.44, 9.37], [-5.01, 3.98, 9.6]]}, "run_times": ["r²SCAN+rVV10 stresses of the perfect crystal, for its lattice, in the DFT code (1 atoms): 5 s on 16 vCPUs (AMD EPYC).", "search for forms and paths on the learned potential PET-MAD, 14 runs (107 to 133 atoms): 2 to 2,432 s each on 8 vCPUs (AMD EPYC, Intel Xeon).", "search for forms and paths on the learned potential PET-MAD, 2 runs (131 to 133 atoms): 684 to 6,323 s each on 16 vCPUs (Intel Xeon).", "force constants on the learned potential PET-MAD, from which DFT's optimiser starts, 9 runs (131 to 133 atoms): 58 to 218 s each on 8 vCPUs (AMD EPYC, Intel Xeon).", "r²SCAN+rVV10 relaxations of forms, paths and saddles in the DFT code, 11 runs (131 to 133 atoms): 17 to 159 s each on one H100.", "r²SCAN+rVV10 single point, with a search for lower electronic states, in the DFT code, 15 runs (107 to 133 atoms): 35 to 54 s each on one H100.", "rev-vdW-DF2 stresses of the perfect crystal, for its lattice, in the DFT code (1 atoms): 6 s on 16 vCPUs (AMD EPYC).", "rev-vdW-DF2 single point, with a search for lower electronic states, in the DFT code, 11 runs (107 to 133 atoms): 22 to 30 s each on one H100.", "RPBE+D4 stresses of the perfect crystal, for its lattice, in the DFT code (1 atoms): 6 s on 16 vCPUs (AMD EPYC).", "RPBE+D4 single point, with a search for lower electronic states, in the DFT code, 11 runs (107 to 133 atoms): 22 to 34 s each on one H100.", "r²SCAN+rVV10 single point, with a search for lower electronic states, in the DFT code, 2 runs (108 to 132 atoms): 32 to 35 s each on one H200.", "rev-vdW-DF2 single point, with a search for lower electronic states, in the DFT code, 2 runs (108 to 132 atoms): 24 s each on one H200.", "RPBE+D4 single point, with a search for lower electronic states, in the DFT code, 2 runs (108 to 132 atoms): 24 to 27 s each on one H200.", "r²SCAN+rVV10 relaxations of forms, paths and saddles in the DFT code, 4 runs (107 to 108 atoms): 229 to 484 s each on 8 vCPUs (AMD EPYC, AMD EPYC 9755, Intel Xeon)."]}